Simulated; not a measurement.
{"material": "I4/mmm MoSi₂(001) on I-4 ZnIn₂Se₄(100)", "family": "metals on semiconductors and insulators", "design": {"substrate": "ZnIn2Se4", "film": "MoSi2", "fit": 1}, "method": "One abrupt interface between two stoichiometric slabs in vacuum, at 0 K, with the film strained to the substrate. Indices are on the axes of each space group's standard setting. Each crystal was relaxed beforehand in r²SCAN+rVV10 in VASP. The learned potential PET-MAD ranked its faces and endings, and with D3 chose the arrangement, and but for magnetic metals and some other magnets set the film's thinning and inner displacements and each slab's far face, which DFT holds as they are. r²SCAN+rVV10 in our DFT code (PAW, 480 eV, dipole correction) relaxed up to 6 Å on each side of the interface, and the same atoms of each slab alone, for up to three pairs of endings. The values are those of the pair with the highest work of separation less the cost of its two cuts, which is the potential's less what the bare slabs gain in DFT. Band edges are those of the unstrained bulk crystals in HSE06, plus any spin–orbit shift from r²SCAN in VASP, lined up by the atoms' potentials in each slab's middle, and followed to the interface along any field there.", "check_against_measurements": {"summary": "The barriers were compared with published measurements on 249 pairs, whatever face was measured and with a pair's two barriers related by its measured gap, and were 0.45 eV off for electrons and 0.53 for holes (root mean square), with the largest misses on wide gaps. Their differences between two substrates under one metal beat predicting none, though for electrons only narrowly without the gaps of over 5 eV, but those between two metals on one substrate didn't: they were 0.44 eV off against 0.38, though 70% of those measured at 0.2 eV or more had the right sign. The works were compared with those of 62 pairs, mostly from liquid drops on ceramics or glass and then raised by 28% (the median by which the solid metals' calculated surface energies exceed their liquids' measured surface tensions), and were 0.76 J/m² too high on average, most of all on nitrides, SiC and diamond, and their differences were worse than predicting none (1.04 against 0.54 J/m²). The dipole is unchecked. Where two metals' barriers were calculated to differ by 0.65 eV or more, the measured difference was typically a third of that, so a ranking of metals is the calculation's, and may not hold in real contacts. The 25 electron barriers that were calculated at 0.6 eV or less, with 1.5 eV or more for holes, were 0.5 eV too low on average. About a fifth of the library was added after this comparison: most of its magnets, ordered alloys and semimetals, every crystal of over 24 atoms, and those with Pr, Nd or a noble gas. Eleven electron barriers with those metals, seven of them Cr's, were then 0.77 eV off, or 0.43 without Cr on BN, which was 2.2 eV too low. Three more were stopped unfinished.", "properties": {"electron barrier": {"bar": "missed, with an error in a change of substrate of 0.63 eV, against a bar of 0.40 and 1.31 for predicting no change", "least_change_taken_as_resolved": "0.65 eV"}, "hole barrier": {"bar": "missed, with an error in a change of substrate of 0.80 eV, against a bar of 0.40 and 1.71 for predicting no change", "least_change_taken_as_resolved": "0.8 eV"}}, "failed": {"a barrier's change between two metals on one substrate": "an error of 0.44 eV, against a bar of 0.40 and 0.38 for predicting no change", "work of separation": "an error in a change of 1.04 J/m², against a bar of 0.45 and 0.54 for predicting no change"}}, "known_limit": "Against measurements of liquid metals on crystals with a gap, this method's works of separation did worse than predicting no change. They are those of ideal, clean faces, and can be many times the measured ones, above all on diamond, SiC and nitrides. Our DFT code often warns that a k-mesh, which is shifted off Γ, lacks the crystal's symmetry. For 107 bulk crystals with that warning, the HSE06 gaps were within 0.1 eV of VASP's. Its effect on the slabs is untested.", "warnings": ["Nothing tests how far the two crystals would react in time, or whether this interface could be grown. Other faces, endings or oxygen contents can give very different values."], "caution": "Some of these results are doubtful; see the notes after them.", "substrate": {"formula": "ZnIn2Se4", "space_group": "I-4", "lattice_lengths_A": [5.704, 5.704, 11.548], "face": "(100)", "cells_in_the_ending": 1, "outer_planes_before_relaxing": "Se₂, ZnIn₂ at 1.6 Å, Se₃ at 3.0 Å (the cut goes through a plane of Se₃, and leaves it partly filled, with Se₂)", "on_the_relaxed_bare_face": "each element's outermost atom lies at a depth of 0.0 Å for Se, 1.3 Å for In and 2.0 Å for Zn", "hse06_gap_eV": 1.82, "r2scan_rvv10_gap_without_spin_orbit_coupling_eV": 1.47, "spin_orbit_coupling_included": true, "bare_ionisation_energy_eV": 6.76, "bare_electron_affinity_eV": 4.95}, "film": {"formula": "MoSi2", "space_group": "I4/mmm", "lattice_lengths_A": [3.198, 3.198, 7.817], "face": "(001)", "cells_in_the_ending": 1, "outer_planes_before_relaxing": "Si, Mo at 1.3 Å, Si at 2.6 Å", "on_the_relaxed_bare_face": "each element's outermost atom lies at a depth of 0.0 Å for Si and 1.2 Å for Mo", "note": "The lattice lengths are the unstrained crystal's, and the bare levels the strained film's.", "bare_work_function_eV": 4.61}, "fit": "13 cells of MoSi₂(001) on 2 of ZnIn₂Se₄(100), with [2-30] along [010], in 131.7 Å² and 229 atoms; the film is strained by +0.1% and −1.1% in the plane and +0.4% along its normal", "values": {"electron_barrier_eV": 0.35, "hole_barrier_eV": 1.47, "work_of_separation_J_per_m2": 0.78, "shortest_distance_across_A": 2.3, "interface_dipole_eV": -0.68}, "standard_errors": {}, "definitions": {"electron_barrier_eV": "The substrate's conduction edge less the Fermi level.", "hole_barrier_eV": "The Fermi level less the substrate's valence edge.", "work_of_separation_J_per_m2": "The energy to part the interface into two relaxed slabs, with the film still strained.", "shortest_distance_across_A": "The shortest distance between an atom of the substrate and one of the film.", "interface_dipole_eV": "How far joining raises the film's levels against the substrate's, from where a common vacuum level puts them."}, "search": ["the learned potential PET-MAD, with D3's dispersion, relaxed 32 placings, and has a work of separation of 0.77 J/m² for this one", "ZnIn₂Se₄ ends, before relaxing and in one cell of its face, in Se₂, ZnIn₂ at 1.6 Å, Se₃ at 3.0 Å (the cut goes through a plane of Se₃, and leaves it partly filled, with Se₂)", "MoSi₂ ends, before relaxing and in one cell of its face, in Si, Mo at 1.3 Å, Si at 2.6 Å"], "other_endings": [], "bonding": "shortest distance across 2.30 Å (Si–Se, the film's atom first); contacts within 1.17 times their covalent radii and 0.7 Å of both atoms' shortest: Si–Se 3.0 per nm² at 2.30–2.52 Å, Si–In 1.5 per nm² at 2.74–2.76 Å", "structure": {"cell_A": [[11.409, 0.0, 0.0], [0.0, 11.548, 0.0], [0.0, 0.0, 50.4]], "symbols": "Se Se Zn In In Se Se Se Se Zn In In Se Se Se Se Zn In In Se Se Se Se Zn In In Se Se Se Se Zn In In Se Se Se Se Zn In In Se Se Se Se Zn In In Se Se Se Se Zn In In Se Se Se Se Zn In In Se Se Se Se Zn In In Se Se Se Se Zn In In Se Se Se Se Zn In In Se Se Se Se Zn In In Se Se Se Se Zn In In Se Se Se Se Zn In In Se Se Se Se Zn In In Se Se Si Mo Si Si Mo Si Si Mo Si Si Mo Si Si Mo Si Si Mo Si Si Mo Si Si Mo Si Si Mo Si Si Mo Si Si Mo Si Si Mo Si Si Mo Si Si Mo Si Si Mo Si Si Mo Si Si Mo Si Si Mo Si Si Mo Si Si Mo Si Si Mo Si Si Mo Si Si Mo Si Si Mo Si Si Mo Si Si Mo Si Si Mo Si Si Mo Si Si Mo Si Si Mo Si Si Mo Si Si Mo Si Si Mo Si Si Mo Si Si Mo Si Si Mo Si Si Mo Si Si Mo Si Si Mo Si", "substrate_atoms": 112, "positions_from_the_learned_potential_A": [[4.33, 10.2, 7.61], [1.54, 7.04, 7.66], [2.51, 6.18, 9.57], [3.22, 11.06, 9.66], [5.73, 8.53, 8.98], [1.35, 4.26, 10.54], [4.47, 1.53, 10.66], [4.18, 7.36, 10.81], [1.33, 9.95, 10.91], [5.71, 0.02, 12.19], [5.69, 5.77, 12.18], [2.84, 2.9, 12.18], [4.2, 10.03, 13.41], [1.62, 7.29, 13.53], [1.23, 1.52, 13.68], [4.35, 4.26, 13.8], [2.85, 5.77, 15.03], [2.85, 0.0, 15.03], [5.7, 8.66, 15.03], [1.35, 4.26, 16.26], [4.48, 1.52, 16.38], [4.08, 7.29, 16.53], [1.5, 10.03, 16.66], [5.7, 0.0, 17.88], [5.7, 5.77, 17.88], [2.85, 2.89, 17.88], [4.2, 10.03, 19.11], [1.62, 7.29, 19.23], [1.23, 1.52, 19.39], [4.35, 4.26, 19.51], [2.85, 5.77, 20.74], [2.85, 0.0, 20.74], [5.7, 8.66, 20.74], [1.35, 4.26, 21.96], [4.48, 1.52, 22.09], [4.08, 7.29, 22.24], [1.5, 10.03, 22.36], [5.7, 0.0, 23.59], [5.7, 5.77, 23.59], [2.85, 2.89, 23.59], [4.2, 10.03, 24.82], [1.62, 7.29, 24.94], [1.21, 1.52, 25.09], [4.27, 4.34, 25.24], [2.89, 5.91, 26.58], [2.74, 11.43, 26.36], [5.65, 8.56, 26.46], [1.23, 4.86, 28.05], [4.21, 1.57, 27.63], [4.21, 7.31, 28.21], [1.42, 10.01, 28.14], [0.08, 0.34, 28.78], [11.25, 6.43, 29.88], [2.66, 3.1, 29.17], [1.3, 1.36, 30.58], [4.93, 3.55, 30.29], [10.03, 10.2, 7.61], [7.24, 7.04, 7.66], [8.22, 6.18, 9.57], [8.92, 11.06, 9.66], [0.02, 8.53, 8.98], [7.06, 4.26, 10.54], [10.17, 1.53, 10.66], [9.88, 7.36, 10.81], [7.03, 9.95, 10.91], [0.01, 0.02, 12.19], [11.39, 5.77, 12.18], [8.54, 2.9, 12.18], [9.91, 10.03, 13.41], [7.33, 7.29, 13.53], [6.93, 1.52, 13.68], [10.06, 4.26, 13.8], [8.56, 5.77, 15.03], [8.56, 0.0, 15.03], [11.41, 8.66, 15.03], [7.05, 4.26, 16.26], [10.18, 1.52, 16.38], [9.79, 7.29, 16.53], [7.21, 10.03, 16.66], [11.41, 0.0, 17.88], [11.41, 5.77, 17.88], [8.56, 2.89, 17.88], [9.91, 10.03, 19.11], [7.33, 7.29, 19.23], [6.93, 1.52, 19.39], [10.06, 4.26, 19.51], [8.56, 5.77, 20.74], [8.56, 0.0, 20.74], [11.41, 8.66, 20.74], [7.05, 4.26, 21.96], [10.18, 1.52, 22.09], [9.79, 7.29, 22.24], [7.21, 10.03, 22.36], [11.41, 0.0, 23.59], [11.41, 5.77, 23.59], [8.56, 2.89, 23.59], [9.91, 10.03, 24.82], [7.33, 7.29, 24.94], [6.89, 1.54, 25.1], [10.05, 4.3, 25.22], [8.6, 5.84, 26.45], [8.45, 11.45, 26.35], [11.37, 8.61, 26.43], [6.92, 4.59, 27.66], [10.09, 1.62, 27.41], [9.69, 7.44, 27.99], [7.1, 10.02, 28.07], [5.82, 0.37, 28.84], [6.01, 5.99, 29.8], [8.36, 2.91, 28.89], [7.63, 0.9, 30.35], [10.06, 4.07, 30.41], [6.62, 6.07, 42.79], [7.06, 3.85, 41.54], [6.62, 6.07, 40.28], [6.18, 8.29, 38.98], [6.62, 6.07, 37.7], [7.06, 3.86, 36.4], [6.63, 6.08, 35.09], [7.06, 3.86, 33.81], [6.61, 6.1, 32.48], [11.01, 6.96, 42.79], [0.04, 4.74, 41.54], [11.01, 6.96, 40.28], [10.57, 9.18, 38.98], [11.01, 6.96, 37.7], [0.04, 4.74, 36.41], [11.01, 6.96, 35.1], [0.05, 4.72, 33.85], [11.06, 6.96, 32.53], [8.38, 8.74, 42.79], [8.81, 6.52, 41.54], [8.37, 8.74, 40.28], [7.93, 10.96, 38.98], [8.37, 8.74, 37.7], [8.82, 6.51, 36.4], [8.38, 8.73, 35.11], [8.82, 6.51, 33.81], [8.37, 8.76, 32.6], [3.99, 7.85, 42.79], [4.42, 5.63, 41.54], [3.99, 7.85, 40.28], [3.55, 10.07, 38.98], [3.99, 7.85, 37.7], [4.43, 5.63, 36.42], [4.0, 7.86, 35.12], [4.43, 5.64, 33.86], [4.0, 7.85, 32.6], [1.36, 9.62, 42.79], [1.79, 7.4, 41.54], [1.35, 9.62, 40.28], [0.91, 0.3, 38.98], [1.35, 9.63, 37.7], [1.79, 7.4, 36.41], [1.36, 9.6, 35.11], [1.8, 7.4, 33.84], [1.35, 9.61, 32.6], [10.13, 11.4, 42.79], [10.57, 9.18, 41.54], [10.13, 11.4, 40.28], [9.69, 2.08, 38.98], [10.13, 11.4, 37.7], [10.57, 9.18, 36.41], [10.12, 11.39, 35.13], [10.57, 9.18, 33.83], [10.12, 11.41, 32.63], [7.5, 1.63, 42.79], [7.93, 10.96, 41.54], [7.5, 1.63, 40.28], [7.06, 3.85, 38.98], [7.5, 1.63, 37.7], [7.93, 10.96, 36.42], [7.49, 1.64, 35.13], [7.93, 10.96, 33.87], [7.45, 1.65, 32.59], [5.74, 10.51, 42.79], [6.18, 8.29, 41.54], [5.74, 10.51, 40.28], [5.3, 1.19, 38.98], [5.74, 10.51, 37.7], [6.18, 8.29, 36.42], [5.73, 10.52, 35.12], [6.18, 8.31, 33.84], [5.75, 10.54, 32.62], [3.11, 0.74, 42.79], [3.55, 10.07, 41.54], [3.11, 0.74, 40.28], [2.67, 2.96, 38.98], [3.11, 0.74, 37.7], [3.54, 10.07, 36.42], [3.1, 0.74, 35.15], [3.54, 10.08, 33.83], [3.09, 0.78, 32.68], [0.48, 2.52, 42.79], [0.91, 0.3, 41.54], [0.48, 2.52, 40.28], [0.04, 4.74, 38.98], [0.47, 2.52, 37.7], [0.91, 0.29, 36.43], [0.47, 2.51, 35.15], [0.9, 0.28, 33.91], [0.48, 2.48, 32.64], [9.25, 4.3, 42.79], [9.69, 2.07, 41.54], [9.25, 4.3, 40.28], [8.81, 6.52, 38.98], [9.25, 4.3, 37.7], [9.68, 2.08, 36.42], [9.26, 4.3, 35.11], [9.69, 2.06, 33.86], [9.25, 4.28, 32.58], [4.87, 3.41, 42.79], [5.3, 1.19, 41.54], [4.86, 3.41, 40.28], [4.42, 5.63, 38.98], [4.86, 3.41, 37.7], [5.3, 1.19, 36.42], [4.87, 3.42, 35.13], [5.3, 1.2, 33.87], [4.81, 3.44, 32.59], [2.23, 5.18, 42.79], [2.67, 2.96, 41.54], [2.23, 5.18, 40.28], [1.79, 7.41, 38.98], [2.23, 5.18, 37.7], [2.67, 2.97, 36.43], [2.24, 5.2, 35.11], [2.66, 2.96, 33.89], [2.27, 5.15, 32.59]], "relaxed_positions_A": [[4.33, 10.2, 7.61], [1.54, 7.04, 7.66], [2.51, 6.18, 9.57], [3.22, 11.06, 9.66], [5.73, 8.53, 8.98], [1.35, 4.26, 10.54], [4.47, 1.53, 10.66], [4.18, 7.36, 10.81], [1.33, 9.95, 10.91], [5.71, 0.02, 12.19], [5.69, 5.77, 12.18], [2.84, 2.9, 12.18], [4.2, 10.03, 13.41], [1.62, 7.29, 13.53], [1.23, 1.52, 13.68], [4.35, 4.26, 13.8], [2.85, 5.77, 15.03], [2.85, 0.0, 15.03], [5.7, 8.66, 15.03], [1.35, 4.26, 16.26], [4.48, 1.52, 16.38], [4.08, 7.29, 16.53], [1.5, 10.03, 16.66], [5.7, 0.0, 17.88], [5.7, 5.77, 17.88], [2.85, 2.89, 17.88], [4.2, 10.03, 19.11], [1.62, 7.29, 19.23], [1.23, 1.52, 19.39], [4.35, 4.26, 19.51], [2.85, 5.77, 20.74], [2.85, 0.0, 20.74], [5.7, 8.66, 20.74], [1.35, 4.26, 21.96], [4.48, 1.52, 22.09], [4.08, 7.29, 22.24], [1.5, 10.03, 22.36], [5.7, 0.0, 23.59], [5.7, 5.77, 23.59], [2.85, 2.89, 23.59], [4.2, 10.03, 24.82], [1.62, 7.29, 24.94], [1.22, 1.52, 25.08], [4.3, 4.31, 25.23], [2.88, 5.87, 26.56], [2.77, 11.44, 26.39], [5.63, 8.55, 26.46], [1.2, 4.71, 27.9], [4.22, 1.55, 27.71], [4.17, 7.28, 28.17], [1.4, 10.01, 28.13], [0.07, 0.35, 28.76], [11.56, 6.38, 29.9], [2.67, 3.16, 29.27], [1.3, 1.36, 30.58], [5.0, 3.55, 30.32], [10.03, 10.2, 7.61], [7.24, 7.04, 7.66], [8.22, 6.18, 9.57], [8.92, 11.06, 9.66], [0.02, 8.53, 8.98], [7.06, 4.26, 10.54], [10.17, 1.53, 10.66], [9.88, 7.36, 10.81], [7.03, 9.95, 10.91], [0.01, 0.02, 12.19], [11.39, 5.77, 12.18], [8.54, 2.9, 12.18], [9.91, 10.03, 13.41], [7.33, 7.29, 13.53], [6.93, 1.52, 13.68], [10.06, 4.26, 13.8], [8.56, 5.77, 15.03], [8.56, 0.0, 15.03], [11.41, 8.66, 15.03], [7.05, 4.26, 16.26], [10.18, 1.52, 16.38], [9.79, 7.29, 16.53], [7.21, 10.03, 16.66], [11.41, 0.0, 17.88], [11.41, 5.77, 17.88], [8.56, 2.89, 17.88], [9.91, 10.03, 19.11], [7.33, 7.29, 19.23], [6.93, 1.52, 19.39], [10.06, 4.26, 19.51], [8.56, 5.77, 20.74], [8.56, 0.0, 20.74], [11.41, 8.66, 20.74], [7.05, 4.26, 21.96], [10.18, 1.52, 22.09], [9.79, 7.29, 22.24], [7.21, 10.03, 22.36], [11.41, 0.0, 23.59], [11.41, 5.77, 23.59], [8.56, 2.89, 23.59], [9.91, 10.03, 24.82], [7.33, 7.29, 24.94], [6.88, 1.54, 25.09], [10.05, 4.3, 25.21], [8.62, 5.86, 26.49], [8.43, 11.44, 26.36], [11.35, 8.59, 26.45], [6.9, 4.58, 27.63], [10.07, 1.62, 27.38], [9.76, 7.37, 28.04], [7.1, 10.0, 28.07], [5.8, 0.31, 28.92], [6.07, 6.05, 29.8], [8.37, 2.95, 28.87], [7.66, 0.94, 30.33], [10.01, 4.16, 30.4], [6.64, 6.07, 42.82], [7.07, 3.85, 41.58], [6.64, 6.07, 40.32], [6.2, 8.29, 39.01], [6.64, 6.07, 37.74], [7.08, 3.85, 36.43], [6.63, 6.08, 35.1], [7.08, 3.86, 33.82], [6.65, 6.07, 32.5], [11.03, 6.96, 42.82], [0.05, 4.74, 41.58], [11.02, 6.96, 40.32], [10.58, 9.18, 39.01], [11.02, 6.96, 37.74], [0.05, 4.75, 36.43], [11.02, 6.96, 35.11], [0.04, 4.73, 33.86], [11.07, 6.94, 32.54], [8.39, 8.73, 42.82], [8.83, 6.51, 41.58], [8.39, 8.73, 40.32], [7.95, 10.96, 39.01], [8.39, 8.73, 37.74], [8.83, 6.52, 36.42], [8.39, 8.73, 35.1], [8.83, 6.5, 33.81], [8.38, 8.72, 32.59], [4.01, 7.85, 42.82], [4.44, 5.62, 41.58], [4.0, 7.85, 40.32], [3.56, 10.07, 39.01], [4.0, 7.85, 37.74], [4.44, 5.63, 36.43], [4.0, 7.85, 35.12], [4.45, 5.62, 33.85], [4.0, 7.81, 32.62], [1.37, 9.62, 42.82], [1.81, 7.4, 41.58], [1.37, 9.62, 40.32], [0.93, 0.3, 39.01], [1.37, 9.62, 37.74], [1.81, 7.39, 36.42], [1.37, 9.6, 35.11], [1.81, 7.39, 33.85], [1.37, 9.59, 32.6], [10.15, 11.4, 42.82], [10.58, 9.18, 41.58], [10.15, 11.4, 40.32], [9.71, 2.07, 39.01], [10.15, 11.4, 37.74], [10.58, 9.17, 36.42], [10.14, 11.39, 35.12], [10.6, 9.17, 33.82], [10.13, 11.43, 32.61], [7.52, 1.63, 42.82], [7.95, 10.95, 41.58], [7.51, 1.63, 40.32], [7.07, 3.85, 39.01], [7.51, 1.63, 37.74], [7.95, 10.95, 36.42], [7.51, 1.63, 35.14], [7.95, 10.95, 33.85], [7.5, 1.67, 32.59], [5.76, 10.51, 42.82], [6.2, 8.29, 41.58], [5.76, 10.51, 40.32], [5.32, 1.18, 39.01], [5.76, 10.51, 37.74], [6.2, 8.29, 36.42], [5.75, 10.51, 35.1], [6.18, 8.29, 33.84], [5.75, 10.51, 32.57], [3.13, 0.74, 42.82], [3.56, 10.06, 41.58], [3.13, 0.74, 40.32], [2.69, 2.96, 39.01], [3.12, 0.74, 37.74], [3.56, 10.07, 36.42], [3.12, 0.74, 35.15], [3.56, 10.07, 33.83], [3.15, 0.79, 32.68], [0.49, 2.52, 42.82], [0.93, 0.29, 41.58], [0.49, 2.52, 40.32], [0.05, 4.74, 39.01], [0.49, 2.52, 37.74], [0.93, 0.29, 36.43], [0.5, 2.51, 35.16], [0.94, 0.29, 33.87], [0.49, 2.51, 32.67], [9.27, 4.29, 42.82], [9.71, 2.07, 41.58], [9.27, 4.29, 40.32], [8.83, 6.51, 39.01], [9.27, 4.29, 37.74], [9.71, 2.07, 36.43], [9.27, 4.29, 35.13], [9.7, 2.07, 33.86], [9.26, 4.26, 32.58], [4.88, 3.4, 42.82], [5.32, 1.18, 41.58], [4.88, 3.4, 40.32], [4.44, 5.63, 39.01], [4.88, 3.4, 37.74], [5.32, 1.18, 36.43], [4.89, 3.41, 35.15], [5.33, 1.21, 33.85], [4.86, 3.44, 32.61], [2.25, 5.18, 42.82], [2.69, 2.96, 41.58], [2.25, 5.18, 40.32], [1.81, 7.4, 39.01], [2.25, 5.18, 37.74], [2.69, 2.97, 36.44], [2.24, 5.18, 35.09], [2.69, 2.96, 33.89], [2.2, 5.18, 32.47]], "largest_force_eV_per_A": 0.039}, "notes_on_the_results": {"warnings": ["ZnIn₂Se₄'s bare levels, and so the dipole, are those of its partly filled plane, and may be far from a real surface's. So may the line-up, where the crystals hardly bond."]}, "run_times": ["structure search with the learned potential PET-MAD and D3 (229 atoms): 390 s on 16 vCPUs (AMD EPYC).", "r²SCAN+rVV10 potentials and edges of a bulk crystal in our DFT code (7 atoms): 6 s on 16 vCPUs (AMD EPYC).", "HSE06 band edges of a bulk crystal in our DFT code (7 atoms): 12 s on 16 vCPUs (AMD EPYC).", "r²SCAN+rVV10 relaxation of a slab in our DFT code, 3 runs (112 to 229 atoms): 145 to 1,974 s each on 16 vCPUs (AMD EPYC, Intel Xeon).", "r²SCAN+rVV10 single point of a slab in our DFT code (229 atoms): 603 s on 60 vCPUs (Intel Xeon).", "r²SCAN+rVV10 single point of a slab in our DFT code, 2 runs (112 to 117 atoms): 130 to 307 s each on 16 vCPUs (AMD EPYC, Intel Xeon)."]}